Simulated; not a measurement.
{"formula": "Cs3LiP2O7", "space_group": "C222_1", "property": "effective masses", "method": {"name": "r²SCAN without spin–orbit coupling or phonons, as the bare bands' conductivity masses, averaged over each edge's carriers at 300 K", "program": "The DFT code and BoltzTraP2 26.3.1", "known_error": "We have no test on bands as narrow as its holes', whose masses depend strongly on the functional, and whose real carriers often hop as small polarons, while in our tests the electrons' masses of 12 semiconductors were 8% off HSE06's."}, "notes": ["A carrier's mass is the harmonic mean over directions.", "The distance to the next band is the least at one k-point, among the states within 0.1 eV of the edge.", "Coordinates of k are in the reciprocal axes of the conventional cell.", "The remaining notes are on the crystal's structure and ground state.", "The gap in r²SCAN is typically 20 to 30% too narrow, by our tests."], "caution": "Some of these results are doubtful; see the notes after them.", "values": {"electron_mass_mₑ": 0.47, "electron_masses_by_direction_mₑ": {"along c": 0.45, "along a": 0.45, "along b": 0.51}, "electron_density_of_states_mass_mₑ": 0.46, "effective_density_of_conduction_states_at_300_K_per_cm3": 7.9e+18, "conduction_bottom_at": "Γ", "distance_to_the_next_conduction_band_eV": 0.58, "hole_mass_mₑ": 12, "hole_masses_by_direction_mₑ": {"along a": 11, "along c": 11, "along b": 16}, "hole_density_of_states_mass_mₑ": 12, "effective_density_of_valence_states_at_300_K_per_cm3": 1e+21, "valence_top_at": "near k = (0.32, 0, 0)", "distance_to_the_next_valence_band_eV": 0.0}, "structure": {"cell": {"a": 6.616, "b": 9.671, "c": 14.606}, "sites": [["Cs", "4a", 0.1326, 0, 0], ["Cs", "8c", 0.1252, 0.3509, 0.1246], ["Li", "4b", 0, 0.001, 0.25], ["P", "8c", 0.1341, 0.2963, 0.8343], ["O", "4b", 0, 0.6407, 0.25], ["O", "8c", 0.0151, 0.3268, 0.9211], ["O", "8c", 0.1615, 0.142, 0.8169], ["O", "8c", 0.168, 0.1227, 0.3289]], "relaxed_in": "r²SCAN", "starting_structure": "a guess, made by putting other elements into another crystal's structure, and relaxing or resizing it with learned potentials"}, "ground_state": {"method": "r²SCAN", "program": "dft", "energy_above_hull_meV_per_atom": 0, "magnetic_order": "none"}, "notes_on_the_results": {"notes": ["A check of the slopes at some points suggests that the interpolation makes the holes about 10% too heavy."]}, "run_times": {"this_property": ["r²SCAN single point with band energies, 6 runs (26 atoms, 24 k-points): from 14 s (bands at 32 k-points) to 94 s (bands at 320 k-points) on 16 vCPUs (AMD EPYC), summing to 3.6 min.", "r²SCAN single point with band energies (26 atoms, 24 k-points, bands at 1 k-point): 22 s on 4 vCPUs (Intel Xeon).", "BoltzTraP2, band interpolation and Boltzmann transport (26 atoms, 8 bands, 252 irreducible k-points): 17 s on 4 vCPUs (AMD EPYC).", "Together these used 60 vCPU-minutes."]}}